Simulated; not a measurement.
{"material": "P-4m2 InGaAs₂(112) [zincblende (110)] on P2₁/c Pb₂O₃(10-1)", "family": "junctions of semiconductors and insulators", "design": {"substrate": "Pb2O3", "film": "InGaAs2", "fit": 1}, "method": "One abrupt interface between two stoichiometric slabs in vacuum, at 0 K, with the film strained to the substrate. Indices are on the axes of each space group's standard setting. Each crystal was relaxed beforehand in r²SCAN+rVV10 in VASP. The learned potential PET-MAD ranked its faces and endings, and with D3 chose the arrangement, and but for magnetic metals and some other magnets set the film's thinning and inner displacements and each slab's far face, which DFT holds as they are. r²SCAN+rVV10 in our DFT code (PAW, 480 eV, dipole correction) relaxed up to 6 Å on each side of the interface, and the same atoms of each slab alone, for up to three pairs of endings. The values are those of the pair with the highest work of separation less the cost of its two cuts, which is the potential's less what the bare slabs gain in DFT. Band edges are those of the unstrained bulk crystals in HSE06, plus any spin–orbit shift from r²SCAN in VASP, lined up by the atoms' potentials in each slab's middle, and followed to the interface along any field there.", "check_against_measurements": {"summary": "The valence offsets were compared with published measurements on 103 pairs, whatever face was measured, and the conduction offsets on 40, many of them derived from measured gaps. They were 0.91 and 0.93 eV off (root mean square). Half of the valence offsets were within 0.38 eV, but 19 missed by over 1 eV, and the worst by 3.9 eV. Sorted afterwards, those with a face that is said to be made neutral by a partly filled plane, or with a warning of a field, did no better than predicting no change, and those with a gap of over 6 eV were about 1.2 eV off. The work and the dipole are unchecked. About a fifth of the library was added after this comparison: most of its magnets, ordered alloys and semimetals, every crystal of over 24 atoms, and those with Pr, Nd or a noble gas.", "properties": {"valence offset": {"bar": "missed, with a mean error in a change of 0.92 eV, against a bar of 0.35 and 1.76 for predicting no change", "least_change_taken_as_resolved": "0.95 eV"}, "conduction offset": {"bar": "missed, with a mean error in a change of 0.70 eV, against a bar of 0.35 and 1.42 for predicting no change", "least_change_taken_as_resolved": "0.95 eV"}}}, "warnings": ["InGaAs₂ is a small ordered cell, which stands for a crystal whose mixed atoms are usually disordered. Its gap and band edges may differ from a random one's by a few tenths of an eV.", "Nothing tests how far the two crystals would react in time, or whether this interface could be grown. Other faces, endings or oxygen contents can give very different values."], "substrate": {"formula": "Pb2O3", "space_group": "P2_1/c", "lattice_lengths_A": [7.562, 5.659, 7.824], "face": "(10-1)", "cells_in_the_ending": 1, "outer_planes_before_relaxing": "O, O₂ at 0.5 Å, Pb₂ at 1.1 Å, Pb₂ at 1.5 Å", "on_the_relaxed_bare_face": "each element's outermost atom lies at a depth of 0.0 Å for O and 0.9 Å for Pb", "hse06_gap_eV": 1.99, "r2scan_rvv10_gap_without_spin_orbit_coupling_eV": 1.41, "spin_orbit_coupling_included": true, "bare_ionisation_energy_eV": 6.59, "bare_electron_affinity_eV": 4.6}, "film": {"formula": "InGaAs2", "space_group": "P-4m2", "lattice_lengths_A": [4.129, 4.129, 5.929], "face": "(112)", "cells_in_the_ending": 1, "outer_planes_before_relaxing": "InGaAs₂, InGaAs₂ at 2.2 Å", "on_the_relaxed_bare_face": "each element's outermost atom lies at a depth of 0.0 Å for As, 0.7 Å for In and 0.8 Å for Ga", "note": "The lattice lengths are the unstrained crystal's, and the bare levels the strained film's.", "hse06_gap_eV": 0.56, "r2scan_rvv10_gap_without_spin_orbit_coupling_eV": 0.33, "spin_orbit_coupling_included": true, "bare_ionisation_energy_eV": 5.04, "bare_electron_affinity_eV": 4.48}, "fit": "1 cell of InGaAs₂(112) on 1 of Pb₂O₃(10-1), with [1-10] along [010], in 48.0 Å² and 114 atoms; the film is strained by +2.0% and −3.1% in the plane and +1.0% along its normal", "values": {"valence_offset_eV": 1.53, "conduction_offset_eV": 0.1, "work_of_separation_J_per_m2": 1.49, "shortest_distance_across_A": 1.81, "interface_dipole_eV": -0.03, "alignment": "between types I and II, as the two conduction edges are nearly level"}, "standard_errors": {}, "definitions": {"valence_offset_eV": "The film's valence edge less the substrate's.", "conduction_offset_eV": "The film's conduction edge less the substrate's.", "work_of_separation_J_per_m2": "The energy to part the interface into two relaxed slabs, with the film still strained.", "shortest_distance_across_A": "The shortest distance between an atom of the substrate and one of the film.", "interface_dipole_eV": "How far joining raises the film's levels against the substrate's, from where a common vacuum level puts them."}, "search": ["the learned potential PET-MAD, with D3's dispersion, relaxed 32 placings, and has a work of separation of 1.53 J/m² for this one", "Pb₂O₃ ends, before relaxing and in one cell of its face, in O, O₂ at 0.5 Å, Pb₂ at 1.1 Å, Pb₂ at 1.5 Å", "InGaAs₂ ends, before relaxing and in one cell of its face, in InGaAs₂, InGaAs₂ at 2.2 Å", "InGaAs₂'s indices are on its ordered cell's axes, and its (112) is the (110) face of its parent zincblende"], "other_endings": [], "bonding": "shortest distance across 1.81 Å (As–O, the film's atom first); contacts within 1.17 times their covalent radii and 0.7 Å of both atoms' shortest: As–O 2.1 per nm² at 1.81 Å, Ga–O 2.1 per nm² at 1.88 Å, In–O 2.1 per nm² at 2.08 Å", "structure": {"cell_A": [[5.659, 0.0, 0.0], [0.0, 8.49, 0.0], [0.0, 0.0, 57.6]], "symbols": "O O O Pb Pb Pb Pb O O O O O O Pb Pb Pb Pb O O O O O O Pb Pb Pb Pb O O O O O O Pb Pb Pb Pb O O O O O O Pb Pb Pb Pb O O O O O O Pb Pb Pb Pb O O O O O O Pb Pb Pb Pb O O O As In Ga As As In Ga As As In Ga As As In Ga As As In Ga As As In Ga As As In Ga As As In Ga As As In Ga As As In Ga As As In Ga As", "substrate_atoms": 70, "positions_from_the_learned_potential_A": [[2.23, 5.74, 6.6], [4.98, 4.03, 6.82], [2.04, 2.29, 7.15], [4.13, 1.86, 7.54], [4.07, 5.79, 7.62], [1.28, 4.14, 7.72], [1.31, 7.99, 7.7], [3.53, 7.78, 8.22], [0.3, 6.04, 8.61], [3.04, 4.65, 9.12], [0.34, 3.17, 9.51], [3.41, 1.76, 9.86], [0.76, 0.1, 9.99], [4.25, 8.08, 10.57], [4.23, 3.64, 10.68], [1.45, 1.86, 10.94], [1.47, 5.86, 11.02], [4.93, 5.43, 11.53], [2.31, 3.71, 11.71], [5.28, 2.35, 12.13], [2.45, 0.83, 12.68], [5.14, 7.97, 13.1], [2.11, 6.28, 13.35], [4.3, 5.81, 13.8], [4.27, 1.36, 13.83], [1.39, 8.08, 14.19], [1.36, 3.63, 14.22], [3.55, 3.16, 14.67], [0.52, 1.46, 14.92], [3.21, 0.11, 15.34], [0.38, 7.08, 15.89], [3.35, 5.73, 16.31], [0.72, 4.04, 16.55], [4.19, 3.57, 17.01], [4.22, 7.61, 17.04], [1.44, 5.84, 17.4], [1.47, 1.39, 17.42], [4.94, 0.91, 17.88], [2.31, 7.71, 18.13], [5.28, 6.36, 18.54], [2.45, 4.84, 19.09], [5.14, 3.49, 19.51], [2.11, 1.8, 19.76], [4.3, 1.32, 20.22], [4.27, 5.36, 20.24], [1.39, 3.6, 20.6], [1.36, 7.64, 20.63], [3.55, 7.16, 21.08], [0.52, 5.47, 21.33], [3.21, 4.12, 21.75], [0.38, 2.6, 22.3], [3.35, 1.25, 22.72], [0.73, 7.99, 23.0], [4.18, 7.62, 23.47], [4.24, 3.13, 23.46], [1.43, 1.34, 23.79], [1.43, 5.47, 23.62], [4.98, 4.92, 24.33], [2.33, 3.2, 24.59], [5.31, 1.88, 24.93], [2.46, 0.35, 25.47], [5.22, 7.6, 26.0], [2.06, 5.68, 26.06], [4.25, 5.47, 26.77], [4.25, 1.11, 26.87], [1.45, 7.59, 26.83], [1.31, 3.52, 26.6], [3.24, 3.44, 27.76], [0.83, 0.83, 28.13], [3.16, 7.32, 28.12], [1.08, 1.46, 51.0], [2.17, 7.67, 50.28], [2.18, 3.49, 50.2], [0.88, 5.46, 50.84], [4.02, 3.54, 48.62], [5.44, 1.33, 48.69], [5.43, 5.57, 48.63], [4.03, 7.61, 48.47], [1.18, 5.64, 46.57], [2.57, 3.41, 46.44], [2.58, 7.68, 46.45], [1.15, 1.22, 46.41], [4.02, 7.73, 44.46], [5.43, 5.53, 44.37], [5.42, 1.28, 44.37], [4.02, 3.32, 44.28], [1.19, 1.33, 42.36], [2.6, 7.62, 42.27], [2.59, 3.37, 42.27], [1.19, 5.41, 42.18], [4.02, 3.42, 40.26], [5.43, 1.22, 40.17], [5.42, 5.46, 40.17], [4.02, 7.5, 40.08], [1.19, 5.51, 38.16], [2.6, 3.31, 38.07], [2.59, 7.55, 38.07], [1.19, 1.1, 37.98], [4.02, 7.6, 36.06], [5.43, 5.4, 35.97], [5.42, 1.15, 35.97], [4.02, 3.19, 35.88], [1.14, 1.23, 33.92], [2.58, 7.54, 33.88], [2.59, 3.24, 33.87], [1.23, 5.29, 33.82], [4.03, 3.35, 31.88], [5.38, 1.12, 31.68], [5.5, 5.33, 31.8], [4.08, 7.35, 31.77], [0.87, 5.48, 29.64], [2.58, 3.49, 29.73], [2.55, 7.23, 29.89], [1.52, 1.02, 29.77]], "relaxed_positions_A": [[2.23, 5.74, 6.6], [4.98, 4.03, 6.82], [2.04, 2.29, 7.15], [4.13, 1.86, 7.54], [4.07, 5.79, 7.62], [1.28, 4.14, 7.72], [1.31, 7.99, 7.7], [3.53, 7.78, 8.22], [0.3, 6.04, 8.61], [3.04, 4.65, 9.12], [0.34, 3.17, 9.51], [3.41, 1.76, 9.86], [0.76, 0.1, 9.99], [4.25, 8.08, 10.57], [4.23, 3.64, 10.68], [1.45, 1.86, 10.94], [1.47, 5.86, 11.02], [4.93, 5.43, 11.53], [2.31, 3.71, 11.71], [5.28, 2.35, 12.13], [2.45, 0.83, 12.68], [5.14, 7.97, 13.1], [2.11, 6.28, 13.35], [4.3, 5.81, 13.8], [4.27, 1.36, 13.83], [1.39, 8.08, 14.19], [1.36, 3.63, 14.22], [3.55, 3.16, 14.67], [0.52, 1.46, 14.92], [3.21, 0.11, 15.34], [0.38, 7.08, 15.89], [3.35, 5.73, 16.31], [0.72, 4.04, 16.55], [4.19, 3.57, 17.01], [4.22, 7.61, 17.04], [1.44, 5.84, 17.4], [1.47, 1.39, 17.42], [4.94, 0.91, 17.88], [2.31, 7.71, 18.13], [5.28, 6.36, 18.54], [2.45, 4.84, 19.09], [5.14, 3.49, 19.51], [2.11, 1.8, 19.76], [4.3, 1.32, 20.22], [4.27, 5.36, 20.24], [1.39, 3.6, 20.6], [1.36, 7.64, 20.63], [3.55, 7.16, 21.08], [0.52, 5.47, 21.33], [3.21, 4.12, 21.75], [0.38, 2.6, 22.3], [3.35, 1.25, 22.72], [0.72, 7.99, 22.96], [4.2, 7.63, 23.52], [4.24, 3.13, 23.47], [1.42, 1.33, 23.79], [1.45, 5.46, 23.64], [5.0, 4.9, 24.3], [2.31, 3.21, 24.58], [5.28, 1.84, 24.91], [2.44, 0.34, 25.46], [5.2, 7.62, 25.95], [2.06, 5.67, 26.04], [4.25, 5.48, 26.79], [4.23, 1.08, 26.88], [1.43, 7.56, 26.82], [1.29, 3.51, 26.61], [3.24, 3.46, 27.73], [0.82, 0.82, 28.08], [3.19, 7.3, 28.09], [1.08, 1.47, 50.97], [2.17, 7.68, 50.25], [2.18, 3.49, 50.17], [0.88, 5.46, 50.81], [4.02, 3.54, 48.59], [5.44, 1.34, 48.66], [5.43, 5.58, 48.6], [4.03, 7.62, 48.44], [1.18, 5.64, 46.54], [2.57, 3.42, 46.41], [2.58, 7.69, 46.42], [1.14, 1.22, 46.38], [4.02, 7.74, 44.43], [5.42, 5.53, 44.34], [5.42, 1.29, 44.34], [4.02, 3.33, 44.25], [1.19, 1.34, 42.33], [2.6, 7.62, 42.24], [2.59, 3.38, 42.24], [1.19, 5.42, 42.15], [4.02, 3.43, 40.23], [5.42, 1.22, 40.14], [5.42, 5.47, 40.14], [4.02, 7.51, 40.05], [1.19, 5.52, 38.13], [2.6, 3.31, 38.04], [2.59, 7.56, 38.04], [1.19, 1.11, 37.95], [4.02, 7.61, 36.03], [5.42, 5.4, 35.94], [5.42, 1.16, 35.94], [4.02, 3.2, 35.85], [1.14, 1.24, 33.88], [2.57, 7.55, 33.86], [2.59, 3.25, 33.85], [1.23, 5.3, 33.79], [4.02, 3.37, 31.84], [5.38, 1.14, 31.65], [5.49, 5.36, 31.78], [4.07, 7.36, 31.74], [0.85, 5.51, 29.59], [2.56, 3.52, 29.7], [2.56, 7.25, 29.87], [1.52, 1.03, 29.73]], "largest_force_eV_per_A": 0.055}, "run_times": ["structure search with the learned potential PET-MAD and D3 (114 atoms): 349 s on 16 vCPUs (AMD EPYC).", "r²SCAN+rVV10 potentials and edges of a bulk crystal in our DFT code, 2 runs (4 to 20 atoms): 6 to 25 s each on 16 vCPUs (AMD EPYC, Intel Xeon).", "HSE06 band edges of a bulk crystal in our DFT code (20 atoms): 13 s on 60 vCPUs (AMD EPYC).", "HSE06 band edges of a bulk crystal in our DFT code (4 atoms): 7 s on 16 vCPUs (AMD EPYC).", "r²SCAN+rVV10 relaxation of a slab in our DFT code, 3 runs (44 to 114 atoms): 47 to 999 s each on 16 vCPUs (AMD EPYC, Intel Xeon).", "r²SCAN+rVV10 single point of a slab in our DFT code, 3 runs (44 to 114 atoms): 40 to 163 s each on 16 vCPUs (AMD EPYC)."]}